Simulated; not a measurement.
{"series": "Adsorption of the compounds MF3 on hydroxylated hexagonal La₂O₃(0001), with 10.0 OH per nm²", "what_changes": "the central atom M", "about": "These values are gathered from the members' own records, and the series may have further members that aren't given here. A pair of members is compared in the methods that have both. The methods disagree on it if two put it in opposite orders, each by more than any stated margin, and it's otherwise too close to tell if one is within that margin. Signs are counted likewise. A percentage is null where the mean size is within the margin. Agreement between methods doesn't show that they're right.", "quantities": [{"quantity": "adsorption energy, in eV", "methods_and_checks": ["Plane-wave PAW DFT, with one adsorbate in a periodic slab's cell. A learned potential proposed the poses, r²SCAN+rVV10 relaxed the best, and the other functionals took its lowest structure, which they relaxed again on metals and left as it was elsewhere, so another form may be lower in them. Each value is for the lowest structure found in which the adsorbate stays whole, counted from the clean slab and the free adsorbate, and is negative for binding. A member that reacted in every start, or in effect in its lowest structure, is missing. Reactions weren't searched for and no barrier was calculated, so a member with no remark on a lower product may be only metastable too. Members can also differ in their cell, as each one's coverage shows, and unlike surfaces in their slab's thickness and in how fully they're ended."], "members": [{"member": "BF3", "note": "0.8 per nm²; B bonded to the surface's O at 1.46 Å, hydrogen-bonded; counted from a metastable form of the clean slab; its class is unchecked against measurements", "r²SCAN+rVV10": -2.47, "rev-vdW-DF2": -2.2, "RPBE-D3": -1.99, "HSE06-D3": -2.44, "ωB97M-V": -2.42}, {"member": "NF3", "note": "0.8 per nm²; N partly bonded to the surface's La at 3.21 Å; counted from a metastable form of the clean slab; the search also met a lower product of a reaction, at -0.79 eV in r²SCAN+rVV10; its class is unchecked against measurements", "r²SCAN+rVV10": -0.34, "rev-vdW-DF2": -0.2, "RPBE-D3": -0.12, "HSE06-D3": -0.21, "ωB97M-V": -0.29}, {"member": "ClF3", "note": "0.8 per nm²; F bonded to the surface's La at 2.61 Å, hydrogen-bonded; counted from a metastable form of the clean slab; the search also met a lower product of a reaction, at -4.95 eV in r²SCAN+rVV10; its class is unchecked against measurements", "r²SCAN+rVV10": -2.09, "rev-vdW-DF2": -1.99, "RPBE-D3": -1.63, "HSE06-D3": -1.73, "ωB97M-V": -1.49}], "agreement": {"margin": 0.05, "all methods": {"on_each_member's_sign": {"agree": 3, "disagree": 0}, "on_each_pair's_order": {"agree": 3, "disagree": 0}}, "rev-vdW-DF2 against r²SCAN+rVV10": {"on_each_member's_sign": {"agree": 3, "disagree": 0}, "on_each_pair's_order": {"agree": 3, "disagree": 0}, "mean_difference": 0.17, "mean_absolute_difference_as_percent_of_the_mean_size": 10.4, "mean_absolute_difference_in_changes_between_members_as_percent_of_their_mean_size": 8.0}, "RPBE-D3 against r²SCAN+rVV10": {"on_each_member's_sign": {"agree": 3, "disagree": 0}, "on_each_pair's_order": {"agree": 3, "disagree": 0}, "mean_difference": 0.387, "mean_absolute_difference_as_percent_of_the_mean_size": 23.7, "mean_absolute_difference_in_changes_between_members_as_percent_of_their_mean_size": 12.2}, "HSE06-D3 against r²SCAN+rVV10": {"on_each_member's_sign": {"agree": 3, "disagree": 0}, "on_each_pair's_order": {"agree": 3, "disagree": 0}, "mean_difference": 0.173, "mean_absolute_difference_as_percent_of_the_mean_size": 10.6, "mean_absolute_difference_in_changes_between_members_as_percent_of_their_mean_size": 15.5}, "ωB97M-V against r²SCAN+rVV10": {"on_each_member's_sign": {"agree": 3, "disagree": 0}, "on_each_pair's_order": {"agree": 3, "disagree": 0}, "mean_difference": 0.233, "mean_absolute_difference_as_percent_of_the_mean_size": 14.3, "mean_absolute_difference_in_changes_between_members_as_percent_of_their_mean_size": 25.8}}}]}